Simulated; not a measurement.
{"series": "Pairs of F on a site of O with a defect on a site of Sc in bixbyite Sc2O3, at the charge -1", "what_changes": "the partner", "about": "These values are gathered from the members' own records, and the series may have further members that aren't given here. A pair of members is compared in the methods that have both. The methods disagree on it if two put it in opposite orders, each by more than any stated margin, and it's otherwise too close to tell if one is within that margin. Signs are counted likewise. A percentage is null where the mean size is within the margin. Agreement between methods doesn't show that they're right.", "quantities": [{"quantity": "the relaxation volume with the Fermi level tied to the valence band's edge, in Å³", "methods_and_checks": ["Plane-wave PAW DFT, from supercells' stresses, with each method on its own lattice. Against measurements, and as a share of their mean size, HSE06 missed the volumes of 12 dopants in Si, Ge, GaAs and diamond by 20% on average, the pressure shifts of 16 levels in Si, Ge, GaAs and InP by 19%, and the traceless dipoles of 6 defects in Si and diamond by 26%, with every clear sign right. Most of those levels' shifts are largely the band's own. No other host was checked, and so no oxide or nitride."], "members": [{"member": "Al on a site of Sc", "HSE06": -2.5, "DD-r²SCAN": -3.0, "r²SCAN": -2.9}, {"member": "Zr on a site of Sc", "HSE06": 9.9, "DD-r²SCAN": 9.6, "r²SCAN": 9.8}], "agreement": {"margin": 0.7, "all methods": {"on_each_member's_sign": {"agree": 2, "disagree": 0}, "on_each_pair's_order": {"agree": 1, "disagree": 0}}, "DD-r²SCAN against HSE06": {"on_each_member's_sign": {"agree": 2, "disagree": 0}, "on_each_pair's_order": {"agree": 1, "disagree": 0}, "mean_difference": -0.4, "mean_absolute_difference_as_percent_of_the_mean_size": 6.5, "mean_absolute_difference_in_changes_between_members_as_percent_of_their_mean_size": 1.6}, "r²SCAN against HSE06": {"on_each_member's_sign": {"agree": 2, "disagree": 0}, "on_each_pair's_order": {"agree": 1, "disagree": 0}, "mean_difference": -0.25, "mean_absolute_difference_as_percent_of_the_mean_size": 4.0, "mean_absolute_difference_in_changes_between_members_as_percent_of_their_mean_size": 2.4}}}]}